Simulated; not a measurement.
{"material": "P-3m1 AgScSe₂(0001) on Cmcm Ta₃N₅(001)", "family": "junctions of semiconductors and insulators", "design": {"substrate": "Ta3N5", "film": "AgScSe2", "fit": 1}, "method": "One abrupt interface between two stoichiometric slabs in vacuum, at 0 K, with the film strained to the substrate. Each crystal was relaxed beforehand in r²SCAN+rVV10 in VASP. The learned potential PET-MAD ranked its faces and endings, and with D3 chose the arrangement, and but for a ferromagnet set the film's thinning and inner displacements and each slab's far face, which DFT holds as they are. r²SCAN+rVV10 in our DFT code (PAW, 480 eV, dipole correction) relaxed up to 6 Å on each side of the interface, and the same atoms of each slab alone, for up to three pairs of endings. The values are those of the pair with the highest work of separation less what its two cuts cost in the potential. Band edges are those of the unstrained bulk crystals in HSE06, plus any spin–orbit shift from r²SCAN in VASP, lined up by the atoms' potentials in each slab's middle, and followed to the interface along any field there.", "check_against_measurements": {"summary": "The valence offsets were compared with published measurements on 103 pairs, whatever face was measured, and the conduction offsets on 40, many of them derived from measured gaps. They were 0.91 and 0.93 eV off (root mean square). Half of the valence offsets were within 0.38 eV, but 19 missed by over 1 eV, and the worst by 3.9 eV. Sorted afterwards, those with a face that is said to be made neutral by a partly filled plane, or with a warning of a field, did no better than predicting no change, and those with a gap of over 6 eV were about 1.2 eV off. The work and the dipole are unchecked. About a fifth of the library was added after this comparison: most of its magnets, ordered alloys and semimetals, every crystal of over 24 atoms, and those with Pr, Nd or a noble gas.", "properties": {"valence offset": {"bar": "missed, with a mean error in a change of 0.92 eV, against a bar of 0.35 and 1.76 for predicting no change", "least_change_taken_as_resolved": "0.95 eV"}, "conduction offset": {"bar": "missed, with a mean error in a change of 0.70 eV, against a bar of 0.35 and 1.42 for predicting no change", "least_change_taken_as_resolved": "0.95 eV"}}}, "known_limit": "Our DFT code often warns that a k-mesh, which is shifted off Γ, lacks the crystal's symmetry. For 107 bulk crystals with that warning, the HSE06 gaps were within 0.1 eV of VASP's. Its effect on the slabs is untested.", "warnings": ["AgScSe₂'s bare levels, and so the dipole, are those of its partly filled plane, and may be far from a real surface's.", "Nothing tests whether the two crystals would react, or whether this interface could be grown. Other faces, endings or oxygen contents can give very different values."], "caution": "Some of these results are doubtful; see the notes after them.", "substrate": {"formula": "Ta3N5", "space_group": "Cmcm", "lattice_lengths_A": [3.874, 10.24, 10.272], "face": "(001)", "cells_in_the_ending": 1, "outer_planes_before_relaxing": "TaN, N at 0.6 Å, TaN at 2.0 Å", "hse06_gap_eV": 2.24, "spin_orbit_coupling_included": true, "bare_ionisation_energy_eV": 5.39, "bare_electron_affinity_eV": 3.15}, "film": {"formula": "AgScSe2", "space_group": "P-3m1", "lattice_lengths_A": [3.885, 3.885, 6.591], "face": "(0001)", "cells_in_the_ending": 2, "outer_planes_before_relaxing": "Ag, Se₂ at 1.8 Å", "hse06_gap_eV": 1.35, "spin_orbit_coupling_included": true, "bare_ionisation_energy_eV": 4.34, "bare_electron_affinity_eV": 2.99}, "fit": "6 cells of AgScSe₂(0001) on 4 of Ta₃N₅(001), with [2-1-10] along [100], in 79.3 Å² and 256 atoms; the film is strained by +1.5% and −0.3% in the plane and −0.2% along its normal", "values": {"valence_offset_eV": 0.73, "conduction_offset_eV": -0.16, "work_of_separation_J_per_m2": 1.35, "shortest_distance_across_A": 2.18, "interface_dipole_eV": -0.32, "alignment": "straddling (type I), with the lower conduction edge in AgScSe₂ and the higher valence edge in AgScSe₂"}, "standard_errors": {}, "definitions": {"valence_offset_eV": "The film's valence edge less the substrate's.", "conduction_offset_eV": "The film's conduction edge less the substrate's.", "work_of_separation_J_per_m2": "The energy to part the interface into two relaxed slabs, with the film still strained.", "shortest_distance_across_A": "The shortest distance between an atom of the substrate and one of the film.", "interface_dipole_eV": "How far joining raises the film's levels against the substrate's, from where a common vacuum level puts them."}, "search": ["the learned potential PET-MAD, with D3's dispersion, relaxed 32 placings, and has a work of separation of 1.42 J/m² for this one", "Ta₃N₅ ends, before relaxing and in one cell of its face, in TaN, N at 0.6 Å, TaN at 2.0 Å", "AgScSe₂(0001) is made neutral by a partly filled outer plane, and ends, before relaxing and in 2 cells of its face, in Ag, Se₂ at 1.8 Å"], "other_endings": [], "bonding": "shortest distance across 2.18 Å (Ag–N, the film's atom first); contacts within 1.17 times their covalent radii and 0.7 Å of both atoms' shortest: Ag–N 7.6 per nm² at 2.18–2.51 Å, Se–Ta 5.0 per nm² at 2.84–2.88 Å, Ag–Ta 2.5 per nm² at 3.07–3.09 Å", "structure": {"cell_A": [[3.874, 0.0, 0.0], [0.0, 20.481, 0.0], [0.0, 0.0, 64.8]], "symbols": "Ta N N Ta N N N Ta Ta N N Ta N N N Ta Ta N N Ta N N N Ta Ta N N Ta N N N Ta Ta N N Ta N N N Ta Ta N N Ta N N N Ta Ta N N Ta N N N Ta Ta N N Ta N N N Ta Ta N N Ta N N N Ta Ta N N Ta N N N Ta Ta N N Ta N N N Ta Ta N N Ta N N N Ta Ta N N Ta N N N Ta Ta N N Ta N N N Ta Ta N N Ta N N N Ta Ta N N Ta N N N Ta Ta N N Ta N N N Ta Ta N N Ta N N N Ta Ta N N Ta N N N Ta Ta N N Ta N N N Ta Ag Se Se Sc Sc Se Se Ag Ag Se Se Sc Sc Se Se Ag Ag Se Se Sc Sc Se Se Ag Ag Se Se Sc Sc Se Se Ag Ag Se Se Sc Sc Se Se Ag Ag Se Se Sc Sc Se Se Ag Ag Se Se Sc Sc Se Se Ag Ag Se Se Sc Sc Se Se Ag Ag Se Se Sc Sc Se Se Ag Ag Se Se Sc Sc Se Se Ag Ag Se Se Sc Sc Se Se Ag Ag Se Se Sc Sc Se Se Ag", "substrate_atoms": 160, "positions_from_the_learned_potential_A": [[3.87, 11.7, 7.1], [1.93, 12.26, 6.83], [1.94, 15.06, 7.56], [1.94, 13.48, 8.66], [3.87, 12.75, 8.77], [1.94, 14.9, 10.17], [1.94, 12.23, 10.57], [0.0, 11.62, 10.77], [1.94, 13.99, 11.98], [0.0, 13.4, 12.12], [0.0, 10.72, 12.59], [0.0, 12.26, 13.93], [1.94, 12.93, 13.93], [0.0, 10.72, 15.27], [0.0, 13.4, 15.74], [1.94, 13.99, 15.88], [3.87, 11.61, 17.12], [1.94, 12.2, 17.26], [1.94, 14.88, 17.72], [1.94, 13.34, 19.07], [0.0, 12.67, 19.07], [1.94, 14.88, 20.41], [1.94, 12.2, 20.88], [3.87, 11.61, 21.02], [1.94, 13.99, 22.25], [0.0, 13.4, 22.39], [0.0, 10.72, 22.86], [0.0, 12.26, 24.2], [1.94, 12.93, 24.2], [0.0, 10.72, 25.55], [0.0, 13.4, 26.01], [1.94, 13.99, 26.15], [0.02, 11.61, 27.38], [1.95, 12.22, 27.57], [1.97, 14.89, 27.98], [1.95, 13.36, 29.43], [0.02, 12.67, 29.39], [1.87, 15.01, 30.58], [1.98, 12.19, 31.2], [0.03, 11.57, 31.14], [1.93, 16.82, 7.1], [3.87, 17.38, 6.83], [3.87, 20.18, 7.56], [3.87, 18.6, 8.66], [1.94, 17.87, 8.77], [0.0, 20.02, 10.17], [3.87, 17.35, 10.57], [1.94, 16.74, 10.77], [0.0, 19.11, 11.98], [1.94, 18.52, 12.12], [1.94, 15.84, 12.59], [1.94, 17.38, 13.93], [0.0, 18.05, 13.93], [1.94, 15.84, 15.27], [1.94, 18.52, 15.74], [0.0, 19.11, 15.88], [1.94, 16.73, 17.12], [0.0, 17.32, 17.26], [3.87, 20.0, 17.72], [3.87, 18.46, 19.07], [1.94, 17.79, 19.07], [3.87, 20.0, 20.41], [0.0, 17.32, 20.88], [1.94, 16.73, 21.02], [0.0, 19.11, 22.25], [1.94, 18.52, 22.39], [1.94, 15.84, 22.86], [1.94, 17.38, 24.2], [0.0, 18.05, 24.2], [1.94, 15.84, 25.55], [1.94, 18.52, 26.01], [0.0, 19.11, 26.15], [1.92, 16.71, 27.37], [3.84, 17.33, 27.56], [3.84, 20.01, 27.98], [3.81, 18.48, 29.41], [1.87, 17.81, 29.35], [3.86, 20.11, 30.64], [3.77, 17.31, 31.1], [1.85, 16.78, 31.09], [3.87, 1.46, 7.1], [1.93, 2.02, 6.83], [1.94, 4.82, 7.56], [1.94, 3.24, 8.66], [3.87, 2.51, 8.77], [1.94, 4.66, 10.17], [1.94, 1.99, 10.57], [0.0, 1.38, 10.77], [1.94, 3.75, 11.98], [0.0, 3.16, 12.12], [0.0, 0.48, 12.59], [0.0, 2.02, 13.93], [1.94, 2.69, 13.93], [0.0, 0.48, 15.27], [0.0, 3.16, 15.74], [1.94, 3.75, 15.88], [3.87, 1.37, 17.12], [1.94, 1.96, 17.26], [1.94, 4.64, 17.72], [1.94, 3.1, 19.07], [0.0, 2.43, 19.07], [1.94, 4.64, 20.41], [1.94, 1.96, 20.88], [3.87, 1.37, 21.02], [1.94, 3.75, 22.25], [0.0, 3.16, 22.39], [0.0, 0.48, 22.86], [0.0, 2.02, 24.2], [1.94, 2.69, 24.2], [0.0, 0.48, 25.55], [0.0, 3.16, 26.01], [1.94, 3.75, 26.15], [3.86, 1.36, 27.37], [1.92, 1.98, 27.59], [1.92, 4.65, 27.99], [1.92, 3.17, 29.43], [3.84, 2.47, 29.37], [2.03, 4.81, 30.65], [1.88, 1.99, 31.18], [3.83, 1.41, 31.13], [1.93, 6.58, 7.1], [3.87, 7.14, 6.83], [3.87, 9.94, 7.56], [3.87, 8.36, 8.66], [1.94, 7.63, 8.77], [0.0, 9.78, 10.17], [3.87, 7.11, 10.57], [1.94, 6.5, 10.77], [0.0, 8.87, 11.98], [1.94, 8.28, 12.12], [1.94, 5.6, 12.59], [1.94, 7.14, 13.93], [0.0, 7.81, 13.93], [1.94, 5.6, 15.27], [1.94, 8.28, 15.74], [0.0, 8.87, 15.88], [1.94, 6.49, 17.12], [0.0, 7.08, 17.26], [3.87, 9.76, 17.72], [3.87, 8.22, 19.07], [1.94, 7.55, 19.07], [3.87, 9.76, 20.41], [0.0, 7.08, 20.88], [1.94, 6.49, 21.02], [0.0, 8.87, 22.25], [1.94, 8.28, 22.39], [1.94, 5.6, 22.86], [1.94, 7.14, 24.2], [0.0, 7.81, 24.2], [1.94, 5.6, 25.55], [1.94, 8.28, 26.01], [0.0, 8.87, 26.15], [1.96, 6.5, 27.37], [0.03, 7.09, 27.54], [0.06, 9.78, 27.96], [0.08, 8.3, 29.42], [2.02, 7.6, 29.35], [3.87, 9.86, 30.57], [0.13, 7.13, 31.15], [2.04, 6.63, 31.12], [3.0, 2.92, 57.97], [3.0, 5.19, 56.66], [1.06, 8.53, 56.65], [3.0, 2.93, 55.06], [1.06, 6.25, 55.17], [1.06, 4.03, 53.56], [3.0, 7.44, 53.64], [3.0, 2.9, 51.85], [1.06, 6.31, 51.85], [3.0, 5.17, 50.09], [1.06, 8.58, 50.09], [3.0, 2.9, 48.56], [1.06, 6.31, 48.56], [1.06, 4.04, 47.03], [3.0, 7.45, 47.03], [3.0, 2.9, 45.27], [1.06, 6.31, 45.27], [3.0, 5.17, 43.51], [1.06, 8.58, 43.51], [3.0, 2.9, 41.98], [1.06, 6.31, 41.98], [1.06, 4.04, 40.45], [3.0, 7.45, 40.45], [3.0, 2.9, 38.69], [1.06, 6.31, 38.69], [2.86, 5.19, 37.0], [0.79, 8.59, 36.83], [3.04, 2.94, 35.52], [0.79, 6.32, 35.4], [1.07, 4.01, 34.1], [2.61, 7.37, 33.81], [3.87, 4.44, 31.87], [3.0, 9.75, 57.97], [3.0, 12.02, 56.66], [1.06, 15.36, 56.65], [3.0, 9.75, 55.06], [1.06, 13.07, 55.17], [1.06, 10.86, 53.56], [3.0, 14.26, 53.64], [3.0, 9.72, 51.85], [1.06, 13.14, 51.85], [3.0, 12.0, 50.09], [1.06, 15.41, 50.09], [3.0, 9.72, 48.56], [1.06, 13.14, 48.56], [1.06, 10.87, 47.03], [3.0, 14.28, 47.03], [3.0, 9.72, 45.27], [1.06, 13.14, 45.27], [3.0, 12.0, 43.51], [1.06, 15.41, 43.51], [3.0, 9.72, 41.98], [1.06, 13.14, 41.98], [1.06, 10.87, 40.45], [3.0, 14.28, 40.45], [3.0, 9.72, 38.69], [1.06, 13.14, 38.69], [2.92, 11.92, 36.96], [1.23, 15.45, 36.94], [2.69, 9.67, 35.25], [1.03, 13.05, 35.47], [0.71, 10.89, 33.83], [3.09, 14.34, 34.1], [1.1, 14.06, 32.42], [3.0, 16.58, 57.97], [3.0, 18.85, 56.66], [1.06, 1.7, 56.65], [3.0, 16.58, 55.06], [1.06, 19.9, 55.17], [1.06, 17.69, 53.56], [3.0, 0.61, 53.64], [3.0, 16.55, 51.85], [1.06, 19.96, 51.85], [3.0, 18.82, 50.09], [1.06, 1.76, 50.09], [3.0, 16.55, 48.56], [1.06, 19.97, 48.56], [1.06, 17.69, 47.03], [3.0, 0.62, 47.03], [3.0, 16.55, 45.27], [1.06, 19.96, 45.27], [3.0, 18.82, 43.51], [1.06, 1.76, 43.51], [3.0, 16.55, 41.98], [1.06, 19.97, 41.98], [1.06, 17.69, 40.45], [3.0, 0.62, 40.45], [3.0, 16.55, 38.69], [1.06, 19.96, 38.69], [3.23, 18.87, 36.84], [1.14, 1.68, 36.96], [3.24, 16.6, 35.44], [1.33, 19.98, 35.31], [1.41, 17.65, 33.78], [3.32, 0.76, 33.86], [1.89, 19.7, 32.08]], "relaxed_positions_A": [[3.87, 11.7, 7.1], [1.93, 12.26, 6.83], [1.94, 15.06, 7.56], [1.94, 13.48, 8.66], [3.87, 12.75, 8.77], [1.94, 14.9, 10.17], [1.94, 12.23, 10.57], [0.0, 11.62, 10.77], [1.94, 13.99, 11.98], [0.0, 13.4, 12.12], [0.0, 10.72, 12.59], [0.0, 12.26, 13.93], [1.94, 12.93, 13.93], [0.0, 10.72, 15.27], [0.0, 13.4, 15.74], [1.94, 13.99, 15.88], [3.87, 11.61, 17.12], [1.94, 12.2, 17.26], [1.94, 14.88, 17.72], [1.94, 13.34, 19.07], [0.0, 12.67, 19.07], [1.94, 14.88, 20.41], [1.94, 12.2, 20.88], [3.87, 11.61, 21.02], [1.94, 13.99, 22.25], [0.0, 13.4, 22.39], [0.0, 10.72, 22.86], [0.0, 12.26, 24.2], [1.94, 12.93, 24.2], [0.0, 10.72, 25.55], [0.0, 13.4, 26.01], [1.94, 13.99, 26.15], [0.02, 11.62, 27.37], [1.95, 12.22, 27.56], [1.96, 14.88, 27.98], [1.95, 13.37, 29.42], [0.03, 12.66, 29.37], [1.89, 15.0, 30.59], [1.98, 12.21, 31.19], [0.03, 11.57, 31.15], [1.93, 16.82, 7.1], [3.87, 17.38, 6.83], [3.87, 20.18, 7.56], [3.87, 18.6, 8.66], [1.94, 17.87, 8.77], [0.0, 20.02, 10.17], [3.87, 17.35, 10.57], [1.94, 16.74, 10.77], [0.0, 19.11, 11.98], [1.94, 18.52, 12.12], [1.94, 15.84, 12.59], [1.94, 17.38, 13.93], [0.0, 18.05, 13.93], [1.94, 15.84, 15.27], [1.94, 18.52, 15.74], [0.0, 19.11, 15.88], [1.94, 16.73, 17.12], [0.0, 17.32, 17.26], [3.87, 20.0, 17.72], [3.87, 18.46, 19.07], [1.94, 17.79, 19.07], [3.87, 20.0, 20.41], [0.0, 17.32, 20.88], [1.94, 16.73, 21.02], [0.0, 19.11, 22.25], [1.94, 18.52, 22.39], [1.94, 15.84, 22.86], [1.94, 17.38, 24.2], [0.0, 18.05, 24.2], [1.94, 15.84, 25.55], [1.94, 18.52, 26.01], [0.0, 19.11, 26.15], [1.92, 16.72, 27.36], [3.85, 17.33, 27.55], [3.84, 20.02, 27.98], [3.81, 18.51, 29.37], [1.87, 17.82, 29.32], [3.86, 20.11, 30.65], [3.78, 17.34, 31.09], [1.86, 16.79, 31.08], [3.87, 1.46, 7.1], [1.93, 2.02, 6.83], [1.94, 4.82, 7.56], [1.94, 3.24, 8.66], [3.87, 2.51, 8.77], [1.94, 4.66, 10.17], [1.94, 1.99, 10.57], [0.0, 1.38, 10.77], [1.94, 3.75, 11.98], [0.0, 3.16, 12.12], [0.0, 0.48, 12.59], [0.0, 2.02, 13.93], [1.94, 2.69, 13.93], [0.0, 0.48, 15.27], [0.0, 3.16, 15.74], [1.94, 3.75, 15.88], [3.87, 1.37, 17.12], [1.94, 1.96, 17.26], [1.94, 4.64, 17.72], [1.94, 3.1, 19.07], [0.0, 2.43, 19.07], [1.94, 4.64, 20.41], [1.94, 1.96, 20.88], [3.87, 1.37, 21.02], [1.94, 3.75, 22.25], [0.0, 3.16, 22.39], [0.0, 0.48, 22.86], [0.0, 2.02, 24.2], [1.94, 2.69, 24.2], [0.0, 0.48, 25.55], [0.0, 3.16, 26.01], [1.94, 3.75, 26.15], [3.86, 1.38, 27.37], [1.92, 1.98, 27.57], [1.92, 4.65, 27.99], [1.92, 3.2, 29.42], [3.84, 2.47, 29.36], [2.02, 4.81, 30.66], [1.88, 2.0, 31.17], [3.83, 1.41, 31.12], [1.93, 6.58, 7.1], [3.87, 7.14, 6.83], [3.87, 9.94, 7.56], [3.87, 8.36, 8.66], [1.94, 7.63, 8.77], [0.0, 9.78, 10.17], [3.87, 7.11, 10.57], [1.94, 6.5, 10.77], [0.0, 8.87, 11.98], [1.94, 8.28, 12.12], [1.94, 5.6, 12.59], [1.94, 7.14, 13.93], [0.0, 7.81, 13.93], [1.94, 5.6, 15.27], [1.94, 8.28, 15.74], [0.0, 8.87, 15.88], [1.94, 6.49, 17.12], [0.0, 7.08, 17.26], [3.87, 9.76, 17.72], [3.87, 8.22, 19.07], [1.94, 7.55, 19.07], [3.87, 9.76, 20.41], [0.0, 7.08, 20.88], [1.94, 6.49, 21.02], [0.0, 8.87, 22.25], [1.94, 8.28, 22.39], [1.94, 5.6, 22.86], [1.94, 7.14, 24.2], [0.0, 7.81, 24.2], [1.94, 5.6, 25.55], [1.94, 8.28, 26.01], [0.0, 8.87, 26.15], [1.96, 6.51, 27.36], [0.03, 7.09, 27.54], [0.04, 9.77, 27.96], [0.07, 8.32, 29.4], [2.01, 7.6, 29.34], [3.89, 9.86, 30.59], [0.11, 7.14, 31.13], [2.03, 6.64, 31.11], [3.0, 2.9, 57.97], [3.0, 5.17, 56.66], [1.06, 8.51, 56.66], [3.0, 2.91, 55.07], [1.06, 6.23, 55.17], [1.06, 4.01, 53.57], [3.0, 7.42, 53.64], [3.0, 2.88, 51.85], [1.06, 6.29, 51.85], [3.0, 5.15, 50.09], [1.06, 8.56, 50.09], [3.0, 2.88, 48.56], [1.06, 6.29, 48.56], [1.06, 4.02, 47.03], [3.0, 7.43, 47.03], [3.0, 2.88, 45.27], [1.06, 6.29, 45.27], [3.0, 5.15, 43.52], [1.06, 8.56, 43.52], [3.0, 2.88, 41.98], [1.06, 6.29, 41.98], [1.06, 4.02, 40.45], [3.0, 7.43, 40.45], [3.0, 2.88, 38.7], [1.06, 6.29, 38.7], [2.86, 5.15, 37.02], [0.79, 8.56, 36.83], [3.06, 2.9, 35.52], [0.79, 6.28, 35.4], [1.1, 3.98, 34.09], [2.62, 7.33, 33.82], [3.78, 4.41, 31.95], [3.0, 9.73, 57.97], [3.0, 12.0, 56.66], [1.06, 15.34, 56.66], [3.0, 9.73, 55.07], [1.06, 13.05, 55.17], [1.06, 10.84, 53.57], [3.0, 14.24, 53.64], [3.0, 9.7, 51.85], [1.06, 13.12, 51.85], [3.0, 11.98, 50.09], [1.06, 15.39, 50.09], [3.0, 9.7, 48.56], [1.06, 13.12, 48.56], [1.06, 10.84, 47.03], [3.0, 14.26, 47.03], [3.0, 9.7, 45.27], [1.06, 13.12, 45.27], [3.0, 11.98, 43.52], [1.06, 15.39, 43.52], [3.0, 9.7, 41.98], [1.06, 13.12, 41.98], [1.06, 10.84, 40.45], [3.0, 14.26, 40.45], [3.0, 9.7, 38.7], [1.06, 13.12, 38.7], [2.9, 11.88, 36.98], [1.22, 15.41, 36.97], [2.69, 9.64, 35.25], [1.0, 13.02, 35.49], [0.71, 10.88, 33.83], [3.03, 14.27, 34.11], [0.97, 14.16, 32.39], [3.0, 16.56, 57.97], [3.0, 18.83, 56.66], [1.06, 1.68, 56.66], [3.0, 16.56, 55.07], [1.06, 19.88, 55.17], [1.06, 17.67, 53.57], [3.0, 0.59, 53.64], [3.0, 16.53, 51.85], [1.06, 19.94, 51.85], [3.0, 18.8, 50.09], [1.06, 1.74, 50.09], [3.0, 16.53, 48.56], [1.06, 19.95, 48.56], [1.06, 17.67, 47.03], [3.0, 0.6, 47.03], [3.0, 16.53, 45.27], [1.06, 19.94, 45.27], [3.0, 18.8, 43.52], [1.06, 1.74, 43.52], [3.0, 16.53, 41.98], [1.06, 19.95, 41.98], [1.06, 17.67, 40.45], [3.0, 0.6, 40.45], [3.0, 16.53, 38.7], [1.06, 19.94, 38.7], [3.25, 18.83, 36.85], [1.16, 1.65, 36.98], [3.25, 16.55, 35.44], [1.35, 19.95, 35.34], [1.41, 17.6, 33.8], [3.34, 0.72, 33.86], [1.86, 19.7, 32.11]], "largest_force_eV_per_A": 0.042}, "notes_on_the_results": {"warnings": ["The interface has rearranged, moving an atom of Ag in AgScSe₂ by 2.2 Å. The work includes that, and another search could end elsewhere."]}, "run_times": ["structure search with the learned potential PET-MAD and D3 (256 atoms): 678 s on 16 vCPUs (AMD EPYC).", "r²SCAN+rVV10 potentials and edges of a bulk crystal in our DFT code, 2 runs (4 to 16 atoms): 3 to 6 s each on 16 vCPUs (AMD EPYC).", "HSE06 band edges of a bulk crystal in our DFT code, 2 runs (4 to 16 atoms): 13 to 14 s each on 16 vCPUs (AMD EPYC).", "r²SCAN+rVV10 relaxation of a slab in our DFT code, 3 runs (96 to 256 atoms): 206 to 1,910 s each on 16 vCPUs (AMD EPYC, Intel Xeon).", "r²SCAN+rVV10 single point of a slab in our DFT code (256 atoms): 516 s on 60 vCPUs (AMD EPYC).", "r²SCAN+rVV10 single point of a slab in our DFT code, 2 runs (96 to 160 atoms): 104 to 189 s each on 16 vCPUs (AMD EPYC)."]}